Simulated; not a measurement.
{"formula": "La2Y3In4", "space_group": "P2_1/c", "property": "orbital make-up of the electronic states", "method": {"name": "r²SCAN, with Löwdin's projections of the states", "program": "our DFT code", "known_error": "In our tests on 61 crystals, our DFT code and VASP agreed within 0.05 eV on a centre and 1 point on a share nine times in ten, but another choice of orbitals often changes a share by 10 to 60% of itself, and typically moves a centre by 0.1 eV, or by 0.3 for an early metal's d and 0.7 for a metal's p."}, "notes": ["Our DFT code projects the states on free atoms' orbitals, made orthogonal by Löwdin's method, and our own script averages over energy, so counts and shares are approximate.", "A shell's centre is the mean energy of the middle 80% of its filled states, over all its element's atoms, and its marks are the means around their 10% and 90% points. Its count includes its share of the bonds, so a formally empty shell has one too.", "Energies are from the Fermi level, and states are counted down to −12 eV, or −17 for La 5d, Y 4d, In 5s and In 5p. A shell may have gaps between its marks, so its centre is a mean and needn't be a level. Weight in a distant band can pull a mark far out, and the centre too.", "Densities of states are of both spins, and are converged to about 5%, except beside narrow peaks and in dips. Those at the Fermi level are averaged over about 0.1 eV, so beside a steep edge they take in its tail.", "The rest of the states lies in shells that aren't named, such as most elements' outer s, or in no orbital, as between the atoms. Most metals' empty p shells aren't projected on, so their neighbours' counts and shares take in part of that weight.", "The d shells of La and Y are wide enough to take in part of the neighbours' states, so their weight in the filled states and at the Fermi level can be too high.", "The f shell of La is empty in the free atom, so its count is mixed in from other states, and its weight in the filled states and at the Fermi level depends much on the projection.", "These states are calculated without spin–orbit coupling, which would split In 5p."], "values": {"filled_shells": {"La 5d": {"electrons_per_atom": 2.0, "centre_eV": -1.24, "lower_mark_eV": -4.8, "upper_mark_eV": -0.2}, "La 4f": {"electrons_per_atom": 0.1, "centre_eV": -0.72, "lower_mark_eV": -2.9, "upper_mark_eV": -0.1}, "Y 4d": {"electrons_per_atom": 1.8, "centre_eV": -1.31, "lower_mark_eV": -4.9, "upper_mark_eV": -0.2}, "In 5s": {"electrons_per_atom": 1.2, "centre_eV": -5.27, "lower_mark_eV": -6.5, "upper_mark_eV": -3.4}, "In 5p": {"electrons_per_atom": 2.5, "centre_eV": -1.17, "lower_mark_eV": -3.5, "upper_mark_eV": -0.3}}, "states_at_the_fermi_level_per_eV_per_atom": 0.62, "mean_states_per_eV_per_atom_in_ranges_from_the_fermi_level": {"−1.5 to 0 eV": 1.03, "−0.3 to 0 eV": 1.15, "0 to 0.3 eV": 0.38, "0 to 1.5 eV": 0.79}, "shares_at_the_fermi_level_percent": {"In 5p": 36, "Y 4d": 32, "La 5d": 25, "La 4f": 2, "In 5s": 1, "the rest": 4}, "states_at_the_fermi_level_per_eV_per_atom_of_its_element": {"La 5d": 0.7, "La 4f": 0.07, "Y 4d": 0.6, "In 5s": 0.011, "In 5p": 0.5}}, "structure": {"cell": {"a": 8.466, "b": 8.451, "c": 8.132, "beta": 108.04}, "sites": [["La", "4e", 0.3065, 0.1791, 0.4287], ["Y", "2a", 0, 0, 0], ["Y", "4e", 0.253, 0.673, 0.2519], ["In", "4e", 0.0053, 0.1238, 0.6283], ["In", "4e", 0.4205, 0.5337, 0.6394]], "relaxed_in": "r²SCAN", "starting_structure": "a guess, made by putting other elements into another crystal's structure, and relaxing or resizing it with learned potentials"}, "ground_state": {"method": "r²SCAN", "program": "our DFT code", "energy_above_hull_meV_per_atom": 0, "magnetic_order": "none"}, "notes_on_the_results": {"notes": ["Within 1.5 eV of the Fermi level the density of states, per eV and atom and averaged over about 0.1 eV, is highest (1.57) at −0.30 eV. It stays above half of that from −1.03 to −0.08 eV. Within 1.5 eV of the Fermi level it is lowest (0.29) at +0.25 eV."]}, "run_times": {"this_property": ["Our DFT code, r²SCAN single point with density of states (18 atoms, 5×5×5 k-mesh, 576-point k-mesh for the density of states): 1.8 min on 16 vCPUs (AMD EPYC)."]}}